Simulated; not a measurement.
{"formula": "NaBi3O2(AsO4)2", "space_group": "P1", "property": "Bader charges", "method": {"name": "r²SCAN, with Bader's analysis of the density", "program": "our DFT code", "known_error": "In our tests on over 100 crystals, our DFT code's and VASP's mean charges of an element differed by 0.01 e in the median, and by about 0.3 e at most, in perchlorates, where our DFT code's match a calculation with all the electrons."}, "notes": ["Sites are numbered by element in the order of the structure's list, and are given only where an element's atoms differ by 0.05 e or more.", "A Bader charge is not an oxidation state: in a salt it's usually smaller, and in an alloy it also counts how the atoms share the space.", "Our own script averages the atoms' charges, and gives any maximum of the density on a bond between two like atoms of a non-metal or metalloid to those atoms.", "The values leave out spin–orbit coupling.", "The remaining notes are on the crystal's structure and ground state.", "With spin–orbit coupling a gap in r²SCAN is usually too narrow, so it needn't be nearer the real one than the gap without."], "structure": {"cell": {"a": 5.463, "b": 7.152, "c": 7.142, "alpha": 66.12, "beta": 85.12, "gamma": 68.15}, "sites": [["Na", "1a", 0, 0, 0], ["Bi", "1a", 0.0735, 0.0465, 0.4682], ["Bi", "1a", 0.4403, 0.3043, 0.6121], ["Bi", "1a", 0.6258, 0.7256, 0.866], ["As", "1a", 0.3304, 0.3583, 0.0684], ["As", "1a", 0.7231, 0.6893, 0.3737], ["O", "1a", -0.0197, 0.7523, 0.3992], ["O", "1a", 0.0624, 0.3109, 0.0358], ["O", "1a", 0.2598, 0.6319, -0.0045], ["O", "1a", 0.2831, 0.0317, 0.7285], ["O", "1a", 0.4432, 0.2146, 0.3204], ["O", "1a", 0.4893, 0.736, 0.542], ["O", "1a", 0.5732, 0.2816, 0.919], ["O", "1a", 0.5763, 0.8292, 0.1332], ["O", "1a", 0.7835, 1.0086, 0.6985], ["O", "1a", 0.8162, 0.4111, 0.4468]], "relaxed_in": "r²SCAN", "starting_structure": "a guess, made by putting other elements into another crystal's structure, and relaxing or resizing it with learned potentials"}, "values": {"mean_charges_e": {"Na": 0.9, "Bi": 2.02, "As": 2.79, "O": -1.25}, "charges_of_unlike_sites_e": {"Bi1": 2.04, "Bi2": 1.99, "Bi3": 2.02}, "mean_basin_volumes_Å3": {"Na": 8.7, "Bi": 19.2, "As": 7.9, "O": 15.4}}, "ground_state": {"method": "r²SCAN", "program": "our DFT code", "energy_above_hull_meV_per_atom": 0, "magnetic_order": "none"}, "notes_on_the_results": {"notes": ["The remaining notes are on the crystal's structure and ground state.", "Without spin–orbit coupling, a wide gap in r²SCAN of an oxide of Bi is typically within about 10% of the measured edge of absorption."]}, "run_times": {"this_property": ["Our DFT code, r²SCAN single point with Bader charges (16 atoms, 175 k-points): 23 s on 16 vCPUs (Intel Xeon)."]}}